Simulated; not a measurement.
{"formula": "Lu2GaSbO7", "space_group": "Imma", "property": "Bader charges", "method": {"name": "r²SCAN, with Bader's analysis of the density", "program": "our DFT code", "known_error": "In our tests on over 100 crystals, our DFT code's and VASP's mean charges of an element differed by 0.01 e in the median, and by about 0.3 e at most, in perchlorates, where our DFT code's match a calculation with all the electrons."}, "notes": ["Sites are numbered by element in the order of the structure's list, and are given only where an element's atoms differ by 0.05 e or more.", "A Bader charge is not an oxidation state: in a salt it's usually smaller, and in an alloy it also counts how the atoms share the space.", "Our own script averages the atoms' charges, and gives any maximum of the density on a bond between two like atoms of a non-metal or metalloid to those atoms.", "The values leave out spin–orbit coupling.", "The remaining notes are on the crystal's structure and ground state.", "The gap in r²SCAN is typically 20 to 30% too narrow, by our tests."], "values": {"mean_charges_e": {"Lu": 2.25, "Ga": 2.02, "Sb": 3.09, "O": -1.37}, "charges_of_unlike_sites_e": {"O1": -1.44, "O2": -1.37, "O3": -1.37, "O4": -1.36}, "mean_basin_volumes_Å3": {"Lu": 11.8, "Ga": 7.2, "Sb": 8.8, "O": 12.7}}, "structure": {"cell": {"a": 7.075, "b": 7.208, "c": 10.073}, "sites": [["Lu", "4a", 0, 0, 0], ["Lu", "4c", 0.25, 0.25, 0.25], ["Ga", "4d", 0.25, 0.25, 0.75], ["Sb", "4b", 0, 0, 0.5], ["O", "4e", 0, 0.25, 0.1264], ["O", "4e", 0, 0.25, 0.4171], ["O", "4e", 0, 0.25, 0.8352], ["O", "16j", 0.2071, 0.0371, 0.6261]], "relaxed_in": "r²SCAN", "starting_structure": "a guess, made by putting other elements into another crystal's structure, and relaxing or resizing it with learned potentials"}, "ground_state": {"method": "r²SCAN", "program": "our DFT code", "energy_above_hull_meV_per_atom": 12, "magnetic_order": "none"}, "run_times": {"this_property": ["Our DFT code, r²SCAN single point with Bader charges (22 atoms, 144 k-points): 64 s on 4 vCPUs (Intel Xeon)."]}}